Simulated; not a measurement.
{"material": "Pm-3m Ni₃Ge(111) on P-3m1 ZrSe₂(0001)", "family": "metals on semiconductors and insulators", "design": {"substrate": "ZrSe2", "film": "Ni3Ge", "fit": 1}, "method": "One abrupt interface between two stoichiometric slabs in vacuum, at 0 K, with the film strained to the substrate. Each crystal was relaxed beforehand in r²SCAN+rVV10 in VASP. The learned potential PET-MAD ranked its faces and endings, and with D3 chose the arrangement, and but for a ferromagnet set the film's thinning and inner displacements and each slab's far face, which DFT holds as they are. r²SCAN+rVV10 in our DFT code (PAW, 480 eV, dipole correction) relaxed up to 6 Å on each side of the interface, and the same atoms of each slab alone, for up to three pairs of endings. The values are those of the pair with the highest work of separation less what its two cuts cost in the potential. Band edges are those of the unstrained bulk crystals in HSE06, plus any spin–orbit shift from r²SCAN in VASP, lined up by the atoms' potentials in each slab's middle, and followed to the interface along any field there.", "check_against_measurements": {"summary": "The barriers were compared with published measurements on 249 pairs, whatever face was measured and with a pair's two barriers related by its measured gap, and were 0.45 eV off for electrons and 0.53 for holes (root mean square), with the largest misses on wide gaps. Their differences between two substrates under one metal beat predicting none, though for electrons only narrowly without the gaps of over 5 eV, but those between two metals on one substrate didn't: they were 0.44 eV off against 0.38, though 70% of those measured at 0.2 eV or more had the right sign. The works were compared with those of 62 pairs, mostly from liquid drops on ceramics or glass and then raised by 28% (the median by which the solid metals' calculated surface energies exceed their liquids' measured surface tensions), and were 0.76 J/m² too high on average, most of all on nitrides, SiC and diamond, and their differences were worse than predicting none (1.04 against 0.54 J/m²). The dipole is unchecked. Where two metals' barriers were calculated to differ by 0.65 eV or more, the measured difference was typically a third of that, so a ranking of metals is the calculation's, and may not hold in real contacts. The 25 electron barriers that were calculated at 0.6 eV or less, with 1.5 eV or more for holes, were 0.5 eV too low on average. About a fifth of the library was added after this comparison: most of its magnets, ordered alloys and semimetals, every crystal of over 24 atoms, and those with Pr, Nd or a noble gas. Eleven electron barriers with those metals, seven of them Cr's, were then 0.77 eV off, or 0.43 without Cr on BN, which was 2.2 eV too low. Three more were stopped unfinished.", "properties": {"electron barrier": {"bar": "missed, with an error in a change of substrate of 0.63 eV, against a bar of 0.40 and 1.31 for predicting no change", "least_change_taken_as_resolved": "0.65 eV"}, "hole barrier": {"bar": "missed, with an error in a change of substrate of 0.80 eV, against a bar of 0.40 and 1.71 for predicting no change", "least_change_taken_as_resolved": "0.8 eV"}}, "failed": {"a barrier's change between two metals on one substrate": "an error of 0.44 eV, against a bar of 0.40 and 0.38 for predicting no change", "work of separation": "an error in a change of 1.04 J/m², against a bar of 0.45 and 0.54 for predicting no change"}}, "known_limit": "Against measurements of liquid metals on crystals with a gap, this method's works of separation did worse than predicting no change. They are those of ideal, clean faces, and can be many times the measured ones, above all on diamond, SiC and nitrides.", "warnings": ["Nothing tests whether the two crystals would react, or whether this interface could be grown. Other faces, endings or oxygen contents can give very different values."], "caution": "Some of these results are doubtful; see the notes after them.", "substrate": {"formula": "ZrSe2", "space_group": "P-3m1", "lattice_lengths_A": [3.796, 3.796, 6.192], "face": "(0001)", "cells_in_the_ending": 1, "outer_planes_before_relaxing": "Se, Zr at 1.6 Å", "hse06_gap_eV": 0.85, "spin_orbit_coupling_included": true, "bare_ionisation_energy_eV": 5.94, "bare_electron_affinity_eV": 5.1}, "film": {"formula": "Ni3Ge", "space_group": "Pm-3m", "lattice_lengths_A": [3.523, 3.523, 3.523], "face": "(111)", "cells_in_the_ending": 1, "outer_planes_before_relaxing": "Ni₃Ge, Ni₃Ge at 2.0 Å", "bare_work_function_eV": 5.02}, "fit": "4 cells of Ni₃Ge(111) on 7 of ZrSe₂(0001), with [01-1] along [5-4-10], in 87.3 Å² and 180 atoms; the film is strained by +0.8% and +0.8% in the plane and −0.4% along its normal", "values": {"electron_barrier_eV": 0.15, "hole_barrier_eV": 0.69, "work_of_separation_J_per_m2": 0.96, "shortest_distance_across_A": 2.39, "interface_dipole_eV": -0.23}, "standard_errors": {"electron_barrier_eV": 0.2, "hole_barrier_eV": 0.2}, "definitions": {"electron_barrier_eV": "The substrate's conduction edge less the Fermi level.", "hole_barrier_eV": "The Fermi level less the substrate's valence edge.", "work_of_separation_J_per_m2": "The energy to part the interface into two relaxed slabs, with the film still strained.", "shortest_distance_across_A": "The shortest distance between an atom of the substrate and one of the film.", "interface_dipole_eV": "How far joining raises the film's levels against the substrate's, from where a common vacuum level puts them.", "standard_errors": "Rough allowances for tied endings, a field in a slab or charge in r²SCAN's bands. They aren't statistical, and leave out the method's own error."}, "search": ["the learned potential PET-MAD, with D3's dispersion, relaxed 32 placings, and has a work of separation of 1.08 J/m² for this one", "ZrSe₂ ends, before relaxing and in one cell of its face, in Se, Zr at 1.6 Å", "Ni₃Ge ends, before relaxing and in one cell of its face, in Ni₃Ge, Ni₃Ge at 2.0 Å"], "other_endings": [], "bonding": "shortest distance across 2.39 Å (Ni–Se, the film's atom first); contacts within 1.17 times their covalent radii and 0.7 Å of both atoms' shortest: Ni–Se 11.4 per nm² at 2.39–2.85 Å, Ge–Se 1.1 per nm² at 2.67 Å", "structure": {"cell_A": [[-1.898, 9.862, 0.0], [-7.592, -6.575, 0.0], [0.0, 0.0, 48.0]], "symbols": "Se Zr Se Se Zr Se Se Zr Se Se Zr Se Se Zr Se Se Zr Se Se Zr Se Se Zr Se Se Zr Se Se Zr Se Se Zr Se Se Zr Se Se Zr Se Se Zr Se Se Zr Se Se Zr Se Se Zr Se Se Zr Se Se Zr Se Se Zr Se Se Zr Se Se Zr Se Se Zr Se Se Zr Se Se Zr Se Se Zr Se Se Zr Se Se Zr Se Ni Ni Ni Ge Ni Ni Ni Ge Ni Ni Ni Ge Ni Ni Ni Ge Ni Ni Ni Ge Ni Ni Ni Ge Ni Ni Ni Ge Ni Ni Ni Ge Ni Ni Ni Ge Ni Ni Ni Ge Ni Ni Ni Ge Ni Ni Ni Ge Ni Ni Ni Ge Ni Ni Ni Ge Ni Ni Ni Ge Ni Ni Ni Ge Ni Ni Ni Ge Ni Ni Ni Ge Ni Ni Ni Ge Ni Ni Ni Ge Ni Ni Ni Ge Ni Ni Ni Ge Ni Ni Ni Ge Ni Ni Ni Ge", "substrate_atoms": 84, "positions_from_the_learned_potential_A": [[-3.79, -2.19, 6.97], [-5.7, -3.3, 8.53], [-5.7, -1.09, 10.09], [-3.8, -2.19, 13.11], [-5.69, -3.29, 14.67], [-5.69, -1.1, 16.24], [-3.8, -2.19, 19.3], [-5.69, -3.29, 20.87], [-5.69, -1.1, 22.43], [-3.82, -2.26, 25.36], [-5.71, -3.3, 26.96], [-5.66, -1.15, 28.57], [-5.69, 1.1, 6.97], [-7.6, -0.01, 8.53], [-7.59, 2.19, 10.09], [-5.69, 1.1, 13.11], [-7.59, -0.0, 14.67], [-7.59, 2.19, 16.24], [-5.69, 1.1, 19.3], [-7.59, -0.0, 20.87], [-7.59, 2.19, 22.43], [-5.73, 1.24, 25.51], [-7.57, 0.01, 26.96], [-7.82, 2.26, 28.67], [-1.9, 1.1, 6.97], [-3.8, -0.01, 8.53], [-3.8, 2.19, 10.09], [-1.9, 1.1, 13.11], [-3.8, -0.0, 14.67], [-3.8, 2.19, 16.24], [-1.9, 1.1, 19.3], [-3.8, -0.0, 20.87], [-3.8, 2.19, 22.43], [-1.95, 1.17, 25.36], [-3.85, -0.05, 26.83], [-3.72, 1.98, 28.68], [-3.79, 4.38, 6.97], [-5.7, 3.28, 8.53], [-5.7, 5.48, 10.09], [-3.8, 4.38, 13.11], [-5.69, 3.29, 14.67], [-5.69, 5.48, 16.24], [-3.8, 4.38, 19.3], [-5.69, 3.29, 20.87], [-5.69, 5.48, 22.43], [-3.89, 4.29, 25.5], [-5.69, 3.29, 27.3], [-5.54, 5.66, 28.66], [-7.59, 4.38, 6.97], [-1.9, 9.85, 8.53], [-7.59, -4.38, 10.09], [-7.59, 4.38, 13.11], [0.0, 0.0, 14.67], [-7.59, -4.38, 16.24], [-7.59, 4.38, 19.3], [0.0, 0.0, 20.87], [-7.59, -4.38, 22.43], [-7.45, 4.36, 25.5], [-0.02, 0.09, 26.83], [-7.66, -4.37, 28.58], [-7.59, -2.19, 6.97], [-1.9, 3.28, 8.53], [-1.9, 5.48, 10.09], [-7.59, -2.19, 13.11], [-1.9, 3.29, 14.67], [-1.9, 5.48, 16.24], [-7.59, -2.19, 19.3], [-1.9, 3.29, 20.87], [-1.9, 5.48, 22.43], [-7.59, -2.18, 25.43], [-1.9, 3.32, 26.96], [-1.87, 5.56, 28.57], [-1.9, 7.67, 6.97], [-3.8, 6.57, 8.53], [-1.9, -1.09, 10.09], [-1.9, 7.67, 13.11], [-3.8, 6.57, 14.67], [-1.9, -1.1, 16.24], [-1.9, 7.67, 19.3], [-3.8, 6.57, 20.87], [-1.9, -1.1, 22.43], [-1.81, 7.7, 25.36], [-3.72, 6.57, 26.83], [-1.89, -1.08, 28.3], [-2.36, 9.09, 40.92], [-7.59, 1.7, 40.93], [-8.06, 4.16, 40.93], [-5.69, 3.33, 41.03], [-4.28, 3.6, 38.95], [-6.64, 4.42, 38.95], [-6.17, 1.97, 38.95], [-8.54, 2.79, 38.96], [-7.12, 3.06, 36.94], [-4.74, 2.23, 36.94], [-9.01, 1.41, 36.94], [-6.64, 0.59, 36.94], [-2.37, 9.09, 34.91], [-7.59, 1.69, 34.91], [-8.06, 4.15, 34.93], [-5.69, 3.33, 34.95], [-4.29, 3.61, 32.9], [-6.63, 4.41, 32.9], [-6.15, 1.98, 32.9], [-8.54, 2.79, 32.89], [-7.11, 3.09, 30.81], [-7.61, -5.97, 30.91], [-8.96, 1.44, 30.89], [-6.62, 0.58, 31.06], [-5.21, 0.87, 40.92], [-2.85, 0.05, 40.93], [-3.32, 2.51, 40.93], [-0.95, 1.69, 41.03], [-7.13, -4.62, 38.95], [-1.89, 2.78, 38.95], [-1.42, 0.32, 38.95], [-3.79, 1.14, 38.96], [-2.37, 1.42, 36.94], [-7.59, -5.98, 36.94], [-4.27, -0.23, 36.94], [-1.9, -1.05, 36.94], [-5.22, 0.87, 34.93], [-2.85, 0.04, 34.91], [-3.32, 2.51, 34.91], [-0.95, 1.69, 34.95], [-7.14, -4.61, 32.96], [-1.88, 2.79, 32.92], [-1.44, 0.34, 32.9], [-3.8, 1.14, 32.89], [-2.42, 1.44, 30.89], [-4.77, 2.23, 30.81], [-4.27, -0.25, 30.92], [-1.9, -1.05, 30.94], [-1.41, 4.16, 40.92], [-6.64, -3.24, 40.93], [-7.11, -0.77, 40.93], [-4.74, -1.6, 41.03], [-3.33, -1.33, 38.95], [-5.69, -0.51, 38.95], [-5.22, -2.96, 38.95], [-7.59, -2.14, 38.96], [-6.17, -1.87, 36.94], [-3.8, -2.7, 36.94], [-8.06, -3.52, 36.94], [-5.69, -4.34, 36.94], [-1.42, 4.15, 34.93], [-6.64, -3.24, 34.93], [-7.12, -0.78, 34.93], [-4.73, -1.6, 34.96], [-3.32, -1.35, 32.9], [-5.68, -0.52, 32.96], [-5.23, -2.95, 32.93], [-7.59, -2.15, 32.85], [-6.14, -1.85, 30.84], [-8.58, -1.05, 30.84], [-8.05, -3.55, 30.84], [-5.71, -4.34, 31.06], [-6.16, 5.8, 40.92], [-3.8, 4.98, 40.93], [-4.27, 7.44, 40.93], [-1.9, 6.62, 41.03], [-8.07, 0.31, 38.95], [-2.84, 7.71, 38.95], [-2.37, 5.26, 38.95], [-4.74, 6.08, 38.96], [-3.32, 6.35, 36.94], [-8.54, -1.05, 36.94], [-5.22, 4.7, 36.94], [-2.84, 3.88, 36.94], [-6.16, 5.79, 34.91], [-3.8, 4.97, 34.93], [-4.26, 7.44, 34.91], [-1.89, 6.63, 34.95], [-8.07, 0.3, 32.92], [-2.82, 7.73, 32.9], [-2.36, 5.27, 32.96], [-4.74, 6.07, 32.89], [-3.3, 6.36, 30.92], [-3.79, -2.75, 30.9], [-5.2, 4.68, 30.81], [-2.85, 3.9, 31.06]], "relaxed_positions_A": [[-3.79, -2.19, 6.97], [-5.7, -3.3, 8.53], [-5.7, -1.09, 10.09], [-3.8, -2.19, 13.11], [-5.69, -3.29, 14.67], [-5.69, -1.1, 16.24], [-3.8, -2.19, 19.3], [-5.69, -3.29, 20.87], [-5.69, -1.1, 22.43], [-3.81, -2.26, 25.36], [-5.71, -3.29, 26.97], [-5.68, -1.16, 28.58], [-5.69, 1.1, 6.97], [-7.6, -0.01, 8.53], [-7.59, 2.19, 10.09], [-5.69, 1.1, 13.11], [-7.59, 0.0, 14.67], [-7.59, 2.19, 16.24], [-5.69, 1.1, 19.3], [-7.59, 0.0, 20.87], [-7.59, 2.19, 22.43], [-5.73, 1.25, 25.52], [-7.57, 0.01, 26.97], [-7.83, 2.26, 28.7], [-1.9, 1.1, 6.97], [-3.8, -0.01, 8.53], [-3.8, 2.19, 10.09], [-1.9, 1.1, 13.11], [-3.8, 0.0, 14.67], [-3.8, 2.19, 16.24], [-1.9, 1.1, 19.3], [-3.8, 0.0, 20.87], [-3.8, 2.19, 22.43], [-1.97, 1.16, 25.37], [-3.87, -0.05, 26.85], [-3.71, 1.98, 28.7], [-3.79, 4.38, 6.97], [-5.7, 3.28, 8.53], [-5.7, 5.48, 10.09], [-3.8, 4.38, 13.11], [-5.69, 3.29, 14.67], [-5.69, 5.48, 16.24], [-3.8, 4.38, 19.3], [-5.69, 3.29, 20.87], [-5.69, 5.48, 22.43], [-3.89, 4.29, 25.52], [-5.69, 3.3, 27.32], [-5.54, 5.67, 28.69], [-7.59, 4.38, 6.97], [-1.9, 9.85, 8.53], [-7.59, -4.38, 10.09], [-7.59, 4.38, 13.11], [0.0, 0.0, 14.67], [-7.59, -4.38, 16.24], [-7.59, 4.38, 19.3], [0.0, 0.0, 20.87], [-7.59, -4.38, 22.43], [-7.45, 4.36, 25.51], [-0.02, 0.1, 26.84], [-7.66, -4.36, 28.58], [-7.59, -2.19, 6.97], [-1.9, 3.28, 8.53], [-1.9, 5.48, 10.09], [-7.59, -2.19, 13.11], [-1.9, 3.29, 14.67], [-1.9, 5.48, 16.24], [-7.59, -2.19, 19.3], [-1.9, 3.29, 20.87], [-1.9, 5.48, 22.43], [-7.59, -2.17, 25.43], [-1.9, 3.32, 26.97], [-1.85, 5.55, 28.58], [-1.9, 7.67, 6.97], [-3.8, 6.57, 8.53], [-1.9, -1.09, 10.09], [-1.9, 7.67, 13.11], [-3.8, 6.57, 14.67], [-1.9, -1.1, 16.24], [-1.9, 7.67, 19.3], [-3.8, 6.57, 20.87], [-1.9, -1.1, 22.43], [-1.82, 7.71, 25.36], [-3.71, 6.56, 26.84], [-1.89, -1.08, 28.29], [-2.36, 9.09, 40.95], [-7.59, 1.69, 40.95], [-8.06, 4.15, 40.96], [-5.69, 3.33, 41.06], [-4.28, 3.6, 38.98], [-6.64, 4.42, 38.98], [-6.17, 1.96, 38.97], [-8.54, 2.78, 38.98], [-7.12, 3.06, 36.97], [-4.74, 2.23, 36.97], [-9.01, 1.41, 36.97], [-6.64, 0.59, 36.96], [-2.37, 9.09, 34.93], [-7.59, 1.69, 34.93], [-8.06, 4.15, 34.95], [-5.69, 3.33, 34.98], [-4.29, 3.6, 32.92], [-6.63, 4.4, 32.92], [-6.15, 1.98, 32.92], [-8.54, 2.79, 32.91], [-7.11, 3.08, 30.83], [-7.61, -5.97, 30.93], [-8.96, 1.43, 30.91], [-6.62, 0.57, 31.08], [-5.21, 0.87, 40.95], [-2.85, 0.05, 40.95], [-3.32, 2.51, 40.96], [-0.95, 1.68, 41.06], [-7.13, -4.62, 38.98], [-1.89, 2.78, 38.98], [-1.43, 0.32, 38.97], [-3.79, 1.14, 38.98], [-2.37, 1.41, 36.97], [-7.59, -5.99, 36.97], [-4.27, -0.24, 36.97], [-1.9, -1.05, 36.96], [-5.22, 0.87, 34.95], [-2.85, 0.04, 34.93], [-3.32, 2.51, 34.93], [-0.95, 1.68, 34.98], [-7.14, -4.62, 32.98], [-1.88, 2.78, 32.94], [-1.44, 0.34, 32.93], [-3.8, 1.14, 32.91], [-2.41, 1.44, 30.91], [-4.77, 2.23, 30.83], [-4.26, -0.25, 30.93], [-1.89, -1.05, 30.96], [-1.41, 4.16, 40.95], [-6.65, -3.24, 40.95], [-7.11, -0.78, 40.96], [-4.74, -1.6, 41.06], [-3.33, -1.33, 38.98], [-5.69, -0.51, 38.98], [-5.22, -2.97, 38.97], [-7.59, -2.15, 38.98], [-6.17, -1.87, 36.97], [-3.8, -2.7, 36.97], [-8.06, -3.52, 36.97], [-5.69, -4.34, 36.96], [-1.42, 4.15, 34.95], [-6.64, -3.24, 34.95], [-7.12, -0.78, 34.95], [-4.74, -1.6, 34.98], [-3.32, -1.35, 32.93], [-5.68, -0.53, 32.98], [-5.23, -2.96, 32.95], [-7.59, -2.15, 32.86], [-6.14, -1.85, 30.86], [-8.58, -1.04, 30.86], [-8.05, -3.56, 30.86], [-5.72, -4.34, 31.08], [-6.16, 5.8, 40.95], [-3.8, 4.98, 40.95], [-4.27, 7.44, 40.96], [-1.9, 6.62, 41.06], [-8.07, 0.31, 38.98], [-2.84, 7.71, 38.98], [-2.37, 5.25, 38.97], [-4.74, 6.07, 38.98], [-3.32, 6.34, 36.97], [-8.54, -1.06, 36.97], [-5.22, 4.7, 36.97], [-2.85, 3.88, 36.96], [-6.16, 5.79, 34.93], [-3.8, 4.97, 34.95], [-4.26, 7.43, 34.93], [-1.9, 6.62, 34.98], [-8.07, 0.3, 32.94], [-2.82, 7.72, 32.92], [-2.36, 5.27, 32.98], [-4.74, 6.06, 32.91], [-3.3, 6.36, 30.94], [-3.8, -2.74, 30.92], [-5.2, 4.69, 30.83], [-2.84, 3.9, 31.08]], "largest_force_eV_per_A": 0.074}, "notes_on_the_results": {"warnings": ["The Fermi level has reached r²SCAN's own conduction band, whose carriers hold it back, so the barriers are less sure. The edges are read just behind the relaxed atoms."]}, "run_times": ["structure search with the learned potential PET-MAD and D3 (180 atoms): 210 s on 16 vCPUs (AMD EPYC).", "r²SCAN+rVV10 potentials and edges of a bulk crystal in our DFT code (3 atoms): 6 s on 16 vCPUs (AMD EPYC).", "HSE06 band edges of a bulk crystal in our DFT code (3 atoms): 7 s on 16 vCPUs (AMD EPYC).", "r²SCAN+rVV10 relaxation of a slab in our DFT code, 3 runs (84 to 180 atoms): 52 to 535 s each on 16 vCPUs (AMD EPYC, Intel Xeon).", "r²SCAN+rVV10 single point of a slab in our DFT code (180 atoms): 737 s on 60 vCPUs (AMD EPYC).", "r²SCAN+rVV10 single point of a slab in our DFT code, 2 runs (84 to 96 atoms): 124 to 126 s each on 16 vCPUs (AMD EPYC)."]}